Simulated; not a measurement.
{"material": "Pnma PtSi(101) on Pnma SnS(100)", "family": "metals on semiconductors and insulators", "design": {"substrate": "SnS", "film": "PtSi", "fit": 1}, "method": "One abrupt interface between two stoichiometric slabs in vacuum, at 0 K, with the film strained to the substrate. Indices are on the axes of each space group's standard setting. Each crystal was relaxed beforehand in r²SCAN+rVV10 in VASP. The learned potential PET-MAD ranked its faces and endings, and with D3 chose the arrangement, and but for magnetic metals and some other magnets set the film's thinning and inner displacements and each slab's far face, which DFT holds as they are. r²SCAN+rVV10 in our DFT code (PAW, 480 eV, dipole correction) relaxed up to 6 Å on each side of the interface, and the same atoms of each slab alone, for up to three pairs of endings. The values are those of the pair with the highest work of separation less the cost of its two cuts, which is the potential's less what the bare slabs gain in DFT. Band edges are those of the unstrained bulk crystals in HSE06, plus any spin–orbit shift from r²SCAN in VASP, lined up by the atoms' potentials in each slab's middle, and followed to the interface along any field there.", "check_against_measurements": {"summary": "The barriers were compared with published measurements on 249 pairs, whatever face was measured and with a pair's two barriers related by its measured gap, and were 0.45 eV off for electrons and 0.53 for holes (root mean square), with the largest misses on wide gaps. Their differences between two substrates under one metal beat predicting none, though for electrons only narrowly without the gaps of over 5 eV, but those between two metals on one substrate didn't: they were 0.44 eV off against 0.38, though 70% of those measured at 0.2 eV or more had the right sign. The works were compared with those of 62 pairs, mostly from liquid drops on ceramics or glass and then raised by 28% (the median by which the solid metals' calculated surface energies exceed their liquids' measured surface tensions), and were 0.76 J/m² too high on average, most of all on nitrides, SiC and diamond, and their differences were worse than predicting none (1.04 against 0.54 J/m²). The dipole is unchecked. Where two metals' barriers were calculated to differ by 0.65 eV or more, the measured difference was typically a third of that, so a ranking of metals is the calculation's, and may not hold in real contacts. The 25 electron barriers that were calculated at 0.6 eV or less, with 1.5 eV or more for holes, were 0.5 eV too low on average. About a fifth of the library was added after this comparison: most of its magnets, ordered alloys and semimetals, every crystal of over 24 atoms, and those with Pr, Nd or a noble gas. Eleven electron barriers with those metals, seven of them Cr's, were then 0.77 eV off, or 0.43 without Cr on BN, which was 2.2 eV too low. Three more were stopped unfinished.", "properties": {"electron barrier": {"bar": "missed, with an error in a change of substrate of 0.63 eV, against a bar of 0.40 and 1.31 for predicting no change", "least_change_taken_as_resolved": "0.65 eV"}, "hole barrier": {"bar": "missed, with an error in a change of substrate of 0.80 eV, against a bar of 0.40 and 1.71 for predicting no change", "least_change_taken_as_resolved": "0.8 eV"}}, "failed": {"a barrier's change between two metals on one substrate": "an error of 0.44 eV, against a bar of 0.40 and 0.38 for predicting no change", "work of separation": "an error in a change of 1.04 J/m², against a bar of 0.45 and 0.54 for predicting no change"}}, "known_limit": "Against measurements of liquid metals on crystals with a gap, this method's works of separation did worse than predicting no change. They are those of ideal, clean faces, and can be many times the measured ones, above all on diamond, SiC and nitrides.", "warnings": ["Nothing tests how far the two crystals would react in time, or whether this interface could be grown. Other faces, endings or oxygen contents can give very different values."], "substrate": {"formula": "SnS", "space_group": "Pnma", "lattice_lengths_A": [11.164, 3.962, 4.426], "face": "(100)", "cells_in_the_ending": 1, "outer_planes_before_relaxing": "Sn, S at 0.3 Å, S at 2.6 Å, Sn at 2.9 Å", "on_the_relaxed_bare_face": "each element's outermost atom lies at a depth of 0.0 Å for Sn and 0.4 Å for S", "hse06_gap_eV": 1.23, "r2scan_rvv10_gap_without_spin_orbit_coupling_eV": 1.05, "spin_orbit_coupling_included": true, "bare_ionisation_energy_eV": 4.74, "bare_electron_affinity_eV": 3.51}, "film": {"formula": "PtSi", "space_group": "Pnma", "lattice_lengths_A": [5.611, 3.606, 5.932], "face": "(101)", "cells_in_the_ending": 1, "outer_planes_before_relaxing": "Pt₂Si, Si at 0.9 Å, Si at 1.7 Å, Pt₂Si at 2.5 Å", "on_the_relaxed_bare_face": "each element's outermost atom lies at a depth of 0.0 Å for Si and 0.1 Å for Pt", "note": "The lattice lengths are the unstrained crystal's, and the bare levels the strained film's.", "bare_work_function_eV": 5.1}, "fit": "4 cells of PtSi(101) on 7 of SnS(100), with [1-1-1] along [02-1], in 122.8 Å² and 208 atoms; the film is strained by +2.8% and +1.4% in the plane and −1.8% along its normal", "values": {"electron_barrier_eV": 0.71, "hole_barrier_eV": 0.52, "work_of_separation_J_per_m2": 0.97, "shortest_distance_across_A": 2.49, "interface_dipole_eV": 0.89}, "standard_errors": {}, "definitions": {"electron_barrier_eV": "The substrate's conduction edge less the Fermi level.", "hole_barrier_eV": "The Fermi level less the substrate's valence edge.", "work_of_separation_J_per_m2": "The energy to part the interface into two relaxed slabs, with the film still strained.", "shortest_distance_across_A": "The shortest distance between an atom of the substrate and one of the film.", "interface_dipole_eV": "How far joining raises the film's levels against the substrate's, from where a common vacuum level puts them."}, "search": ["the learned potential PET-MAD, with D3's dispersion, relaxed 32 placings, and has a work of separation of 1.00 J/m² for this one", "SnS ends, before relaxing and in one cell of its face, in Sn, S at 0.3 Å, S at 2.6 Å, Sn at 2.9 Å", "PtSi ends, before relaxing and in one cell of its face, in Pt₂Si, Si at 0.9 Å, Si at 1.7 Å, Pt₂Si at 2.5 Å"], "other_endings": [], "bonding": "shortest distance across 2.49 Å (Pt–S, the film's atom first); contacts within 1.17 times their covalent radii and 0.7 Å of both atoms' shortest: Pt–S 1.6 per nm² at 2.49–2.58 Å, Pt–Sn 6.5 per nm² at 2.63–3.20 Å, Si–Sn 0.8 per nm² at 2.77 Å", "structure": {"cell_A": [[-7.924, 4.426, 0.0], [-3.962, -13.278, 0.0], [0.0, 0.0, 46.08]], "symbols": "Sn S S Sn Sn S S Sn Sn S S Sn Sn S S Sn Sn S S Sn Sn S S Sn Sn S S Sn Sn S S Sn Sn S S Sn Sn S S Sn Sn S S Sn Sn S S Sn Sn S S Sn Sn S S Sn Sn S S Sn Sn S S Sn Sn S S Sn Sn S S Sn Sn S S Sn Sn S S Sn Sn S S Sn Sn S S Sn Sn S S Sn Sn S S Sn Sn S S Sn Sn S S Sn Sn S S Sn Sn S S Sn Pt Pt Si Si Si Si Pt Pt Pt Pt Si Si Si Si Pt Pt Pt Pt Si Si Si Si Pt Pt Pt Pt Si Si Si Si Pt Pt Pt Pt Si Si Si Si Pt Pt Pt Pt Si Si Si Si Pt Pt Pt Pt Si Si Si Si Pt Pt Pt Pt Si Si Si Si Pt Pt Pt Pt Si Si Si Si Pt Pt Pt Pt Si Si Si Si Pt Pt Pt Pt Si Si Si Si Pt Pt Pt Pt Si Si Si Si Pt Pt", "substrate_atoms": 112, "positions_from_the_learned_potential_A": [[-4.96, -4.88, 6.78], [-6.94, -6.62, 7.14], [-4.96, -4.42, 9.34], [-6.94, -7.11, 9.69], [-4.95, -6.08, 12.39], [-6.93, -8.78, 12.73], [-4.95, -6.57, 14.98], [-6.93, -8.3, 15.32], [-4.95, -4.98, 17.97], [-6.93, -6.71, 18.31], [-4.95, -4.5, 20.56], [-6.93, -7.2, 20.91], [-4.93, -6.04, 23.52], [-6.82, -8.84, 23.73], [-4.86, -6.64, 26.06], [-6.88, -8.43, 26.29], [-4.96, -0.46, 6.78], [-6.94, -2.19, 7.14], [-4.96, 0.01, 9.34], [-6.94, -2.69, 9.69], [-4.95, -1.66, 12.39], [-6.93, -4.36, 12.73], [-4.95, -2.14, 14.98], [-6.93, -3.87, 15.32], [-4.95, -0.56, 17.97], [-6.93, -2.28, 18.31], [-4.95, -0.07, 20.56], [-6.93, -2.77, 20.91], [-5.08, -1.57, 23.47], [-6.92, -4.41, 23.85], [-5.17, -2.15, 26.02], [-7.03, -3.88, 26.74], [-8.92, -9.31, 6.78], [-6.94, 2.23, 7.14], [-8.92, -8.84, 9.34], [-6.94, 1.74, 9.69], [-8.91, -10.51, 12.39], [-6.93, 0.07, 12.73], [-4.95, 2.28, 14.98], [-6.93, 0.56, 15.32], [-8.91, -9.41, 17.97], [-6.93, 2.14, 18.31], [-8.91, -8.92, 20.56], [-6.93, 1.66, 20.91], [-4.94, 2.7, 23.58], [-6.98, 0.12, 23.83], [-4.82, 2.6, 26.08], [-6.75, -0.01, 27.23], [-8.92, -0.46, 6.78], [-2.98, -6.62, 7.14], [-8.92, 0.01, 9.34], [-2.98, -7.11, 9.69], [-8.91, -1.66, 12.39], [-2.97, -8.78, 12.73], [-8.91, -2.14, 14.98], [-2.97, -8.3, 15.32], [-8.91, -0.56, 17.97], [-2.97, -6.71, 18.31], [-8.91, -0.07, 20.56], [-2.97, -7.2, 20.91], [-8.88, -1.56, 23.51], [-2.94, -8.98, 23.99], [-8.96, -2.16, 26.04], [-2.9, -8.23, 26.43], [-1.0, -0.46, 6.78], [-2.98, -2.19, 7.14], [-1.0, 0.01, 9.34], [-2.98, -2.69, 9.69], [-0.99, -1.66, 12.39], [-2.97, -4.36, 12.73], [-0.99, -2.14, 14.98], [-2.97, -3.87, 15.32], [-0.99, -0.56, 17.97], [-2.97, -2.28, 18.31], [-0.99, -0.07, 20.56], [-2.97, -2.77, 20.91], [-1.02, -1.68, 23.92], [-2.96, -4.27, 24.04], [-1.38, -1.75, 26.6], [-3.18, -3.62, 26.52], [-4.96, -9.31, 6.78], [-6.94, -11.04, 7.14], [-4.96, -8.84, 9.34], [-6.94, -11.54, 9.69], [-4.95, -10.51, 12.39], [-2.97, 0.07, 12.73], [-4.95, -11.0, 14.98], [-2.97, 0.56, 15.32], [-4.95, -9.41, 17.97], [-6.93, -11.13, 18.31], [-4.95, -8.92, 20.56], [-2.97, 1.66, 20.91], [-4.93, -10.66, 23.68], [-3.08, 0.1, 24.07], [-4.97, -11.16, 26.59], [-3.14, 0.61, 26.65], [-8.92, -4.88, 6.78], [-10.9, -6.62, 7.14], [-8.92, -4.42, 9.34], [-10.91, -7.11, 9.69], [-8.91, -6.08, 12.39], [-10.9, -8.78, 12.73], [-8.91, -6.57, 14.98], [-10.9, -8.3, 15.32], [-8.91, -4.98, 17.97], [-10.9, -6.71, 18.31], [-8.91, -4.5, 20.56], [-10.9, -7.2, 20.91], [-8.8, -6.15, 23.5], [-10.93, -8.8, 24.05], [-8.75, -6.63, 26.05], [-10.56, -8.37, 26.59], [-5.18, 1.02, 39.22], [-1.15, -1.27, 39.17], [-8.59, -9.9, 39.3], [-2.59, 0.67, 38.66], [-2.82, -2.13, 37.81], [-5.69, 1.72, 37.07], [-4.19, -0.27, 36.88], [-9.09, -9.2, 36.85], [-2.75, -2.23, 35.38], [-7.67, -11.11, 35.32], [-2.24, 0.2, 35.23], [-9.1, -9.17, 34.5], [-5.37, 1.29, 33.77], [-3.32, -1.44, 33.05], [-6.8, 3.24, 32.93], [-2.81, 0.98, 32.9], [-5.33, 1.28, 31.4], [-1.35, -0.97, 31.34], [-8.83, -9.55, 31.23], [-2.75, 0.98, 30.5], [-3.03, -1.84, 29.68], [-5.91, 2.08, 29.11], [-4.39, 0.11, 28.99], [-9.54, -8.83, 29.06], [-8.15, -1.2, 39.22], [-4.12, -3.48, 39.17], [-7.6, 1.16, 39.3], [-5.56, -1.54, 38.66], [-5.79, -4.34, 37.81], [-8.66, -0.49, 37.07], [-7.16, -2.48, 36.88], [-8.1, 1.86, 36.85], [-5.72, -4.44, 35.38], [-6.68, -0.05, 35.32], [-5.21, -2.01, 35.23], [-8.11, 1.9, 34.5], [-8.34, -0.92, 33.77], [-6.3, -3.65, 33.05], [-1.85, -3.39, 32.93], [-5.78, -1.24, 32.89], [-8.33, -0.92, 31.43], [-4.35, -3.16, 31.37], [-7.79, 1.48, 31.15], [-5.73, -1.26, 30.44], [-5.98, -4.08, 29.68], [-8.93, -0.2, 29.16], [-7.44, -2.17, 29.06], [-8.35, 2.14, 28.93], [-3.2, -7.84, 39.22], [-7.09, -5.7, 39.17], [-2.64, -5.48, 39.3], [-8.53, -3.76, 38.66], [-8.76, -6.56, 37.81], [-3.7, -7.13, 37.07], [-10.14, -4.7, 36.88], [-3.15, -4.78, 36.85], [-8.69, -6.65, 35.38], [-9.65, -2.26, 35.32], [-8.19, -4.22, 35.23], [-3.16, -4.74, 34.5], [-3.39, -7.56, 33.77], [-9.27, -5.86, 33.06], [-4.81, -5.6, 32.94], [-8.79, -3.43, 32.92], [-3.42, -7.58, 31.42], [-7.35, -5.34, 31.45], [-2.86, -5.17, 31.24], [-8.77, -3.52, 30.49], [-8.97, -6.27, 29.56], [-4.01, -6.73, 29.13], [-10.44, -4.3, 29.01], [-3.39, -4.37, 29.02], [-6.17, -10.05, 39.22], [-10.06, -7.91, 39.17], [-5.61, -7.69, 39.3], [-3.58, -10.4, 38.66], [-11.73, -8.77, 37.81], [-6.68, -9.35, 37.07], [-5.18, -11.34, 36.88], [-6.12, -6.99, 36.85], [-11.66, -8.87, 35.38], [-4.7, -8.9, 35.32], [-11.16, -6.44, 35.23], [-6.13, -6.95, 34.5], [-6.36, -9.77, 33.77], [-4.31, -12.51, 33.06], [-7.78, -7.83, 32.93], [-3.84, -10.08, 32.91], [-6.36, -9.78, 31.38], [-10.29, -7.52, 31.43], [-5.86, -7.35, 31.23], [-3.78, -10.09, 30.47], [-4.03, -12.85, 29.75], [-7.03, -8.93, 28.99], [-5.46, -10.93, 29.01], [-6.43, -6.55, 29.11]], "relaxed_positions_A": [[-4.96, -4.88, 6.78], [-6.94, -6.62, 7.14], [-4.96, -4.42, 9.34], [-6.94, -7.11, 9.69], [-4.95, -6.08, 12.39], [-6.93, -8.78, 12.73], [-4.95, -6.57, 14.98], [-6.93, -8.3, 15.32], [-4.95, -4.98, 17.97], [-6.93, -6.71, 18.31], [-4.95, -4.5, 20.56], [-6.93, -7.2, 20.91], [-4.95, -5.99, 23.49], [-6.82, -8.84, 23.68], [-4.93, -6.65, 26.03], [-6.88, -8.5, 26.23], [-4.96, -0.46, 6.78], [-6.94, -2.19, 7.14], [-4.96, 0.01, 9.34], [-6.94, -2.69, 9.69], [-4.95, -1.66, 12.39], [-6.93, -4.36, 12.73], [-4.95, -2.14, 14.98], [-6.93, -3.87, 15.32], [-4.95, -0.56, 17.97], [-6.93, -2.28, 18.31], [-4.95, -0.07, 20.56], [-6.93, -2.77, 20.91], [-5.1, -1.55, 23.4], [-6.93, -4.38, 23.81], [-5.22, -2.09, 25.97], [-7.07, -3.76, 26.84], [-8.92, -9.31, 6.78], [-6.94, 2.23, 7.14], [-8.92, -8.84, 9.34], [-6.94, 1.74, 9.69], [-8.91, -10.51, 12.39], [-6.93, 0.07, 12.73], [-4.95, 2.28, 14.98], [-6.93, 0.56, 15.32], [-8.91, -9.41, 17.97], [-6.93, 2.14, 18.31], [-8.91, -8.92, 20.56], [-6.93, 1.66, 20.91], [-4.95, 2.7, 23.55], [-6.99, 0.14, 23.77], [-4.76, 2.5, 26.04], [-6.75, 0.01, 27.23], [-8.92, -0.46, 6.78], [-2.98, -6.62, 7.14], [-8.92, 0.01, 9.34], [-2.98, -7.11, 9.69], [-8.91, -1.66, 12.39], [-2.97, -8.78, 12.73], [-8.91, -2.14, 14.98], [-2.97, -8.3, 15.32], [-8.91, -0.56, 17.97], [-2.97, -6.71, 18.31], [-8.91, -0.07, 20.56], [-2.97, -7.2, 20.91], [-8.9, -1.53, 23.44], [-2.95, -8.99, 24.08], [-8.98, -2.1, 25.98], [-2.91, -8.13, 26.48], [-1.0, -0.46, 6.78], [-2.98, -2.19, 7.14], [-1.0, 0.01, 9.34], [-2.98, -2.69, 9.69], [-0.99, -1.66, 12.39], [-2.97, -4.36, 12.73], [-0.99, -2.14, 14.98], [-2.97, -3.87, 15.32], [-0.99, -0.56, 17.97], [-2.97, -2.28, 18.31], [-0.99, -0.07, 20.56], [-2.97, -2.77, 20.91], [-1.03, -1.69, 23.93], [-2.98, -4.24, 24.07], [-1.4, -1.77, 26.61], [-3.26, -3.59, 26.54], [-4.96, -9.31, 6.78], [-6.94, -11.04, 7.14], [-4.96, -8.84, 9.34], [-6.94, -11.54, 9.69], [-4.95, -10.51, 12.39], [-2.97, 0.07, 12.73], [-4.95, -11.0, 14.98], [-2.97, 0.56, 15.32], [-4.95, -9.41, 17.97], [-6.93, -11.13, 18.31], [-4.95, -8.92, 20.56], [-2.97, 1.66, 20.91], [-4.91, -10.65, 23.59], [-3.04, 0.07, 24.11], [-4.94, -11.25, 26.63], [-3.13, 0.53, 26.68], [-8.92, -4.88, 6.78], [-10.9, -6.62, 7.14], [-8.92, -4.42, 9.34], [-10.91, -7.11, 9.69], [-8.91, -6.08, 12.39], [-10.9, -8.78, 12.73], [-8.91, -6.57, 14.98], [-10.9, -8.3, 15.32], [-8.91, -4.98, 17.97], [-10.9, -6.71, 18.31], [-8.91, -4.5, 20.56], [-10.9, -7.2, 20.91], [-8.79, -6.11, 23.46], [-10.92, -8.82, 24.15], [-8.69, -6.65, 26.0], [-10.55, -8.27, 26.62], [-5.14, 1.0, 39.24], [-1.11, -1.29, 39.19], [-8.55, -9.92, 39.32], [-2.55, 0.65, 38.68], [-2.78, -2.15, 37.83], [-5.65, 1.7, 37.09], [-4.15, -0.29, 36.9], [-9.06, -9.22, 36.87], [-2.71, -2.25, 35.4], [-7.63, -11.13, 35.34], [-2.2, 0.18, 35.25], [-9.06, -9.19, 34.52], [-5.33, 1.27, 33.79], [-3.31, -1.45, 33.09], [-6.75, 3.25, 32.96], [-2.82, 0.95, 32.91], [-5.38, 1.28, 31.42], [-1.31, -0.95, 31.36], [-8.81, -9.57, 31.23], [-2.73, 0.98, 30.51], [-3.03, -1.83, 29.69], [-5.93, 2.12, 29.09], [-4.4, 0.16, 29.05], [-9.5, -8.8, 29.07], [-8.11, -1.22, 39.24], [-4.08, -3.5, 39.19], [-7.56, 1.14, 39.32], [-5.52, -1.56, 38.68], [-5.75, -4.36, 37.83], [-8.62, -0.51, 37.09], [-7.13, -2.5, 36.9], [-8.07, 1.84, 36.87], [-5.68, -4.46, 35.4], [-6.64, -0.06, 35.34], [-5.18, -2.03, 35.25], [-8.07, 1.88, 34.52], [-8.3, -0.94, 33.79], [-6.29, -3.66, 33.08], [-1.81, -3.38, 32.98], [-5.79, -1.25, 32.9], [-8.36, -0.91, 31.46], [-4.28, -3.15, 31.41], [-7.82, 1.47, 31.16], [-5.7, -1.26, 30.48], [-5.94, -4.02, 29.7], [-8.96, -0.21, 29.14], [-7.41, -2.12, 29.13], [-8.39, 2.15, 28.95], [-3.16, -7.85, 39.24], [-7.05, -5.71, 39.19], [-2.6, -5.49, 39.32], [-8.49, -3.77, 38.68], [-8.72, -6.58, 37.83], [-3.67, -7.15, 37.09], [-10.1, -4.71, 36.9], [-3.11, -4.79, 36.87], [-8.65, -6.67, 35.4], [-9.61, -2.28, 35.34], [-8.15, -4.24, 35.25], [-3.12, -4.76, 34.52], [-3.35, -7.58, 33.79], [-9.26, -5.87, 33.09], [-4.78, -5.6, 32.96], [-8.79, -3.45, 32.93], [-3.42, -7.58, 31.44], [-7.29, -5.33, 31.44], [-2.86, -5.16, 31.24], [-8.74, -3.5, 30.51], [-8.98, -6.22, 29.61], [-4.01, -6.74, 29.14], [-10.44, -4.27, 29.05], [-3.44, -4.41, 29.04], [-6.13, -10.07, 39.24], [-10.03, -7.93, 39.19], [-5.58, -7.71, 39.32], [-3.54, -10.41, 38.68], [-11.69, -8.79, 37.83], [-6.64, -9.36, 37.09], [-5.14, -11.35, 36.9], [-6.08, -7.01, 36.87], [-11.62, -8.88, 35.4], [-4.66, -8.92, 35.34], [-11.12, -6.46, 35.25], [-6.09, -6.97, 34.52], [-6.32, -9.79, 33.79], [-4.3, -12.52, 33.08], [-7.74, -7.81, 32.97], [-3.83, -10.11, 32.91], [-6.39, -9.78, 31.42], [-10.22, -7.54, 31.43], [-5.87, -7.37, 31.26], [-3.76, -10.11, 30.49], [-4.0, -12.83, 29.77], [-7.01, -8.95, 28.96], [-5.44, -10.92, 29.05], [-6.4, -6.61, 29.14]], "largest_force_eV_per_A": 0.045}, "run_times": ["structure search with the learned potential PET-MAD and D3 (208 atoms): 263 s on 16 vCPUs (Intel Xeon).", "r²SCAN+rVV10 potentials and edges of a bulk crystal in our DFT code (8 atoms): 8 s on 16 vCPUs (Intel Xeon).", "HSE06 band edges of a bulk crystal in our DFT code (8 atoms): 20 s on 16 vCPUs (Intel Xeon).", "r²SCAN+rVV10 relaxation of a slab in our DFT code, 3 runs (96 to 208 atoms): 164 to 768 s each on 16 vCPUs (Intel Xeon).", "r²SCAN+rVV10 single point of a slab in our DFT code (208 atoms): 321 s on 60 vCPUs (AMD EPYC).", "r²SCAN+rVV10 single point of a slab in our DFT code, 2 runs (96 to 112 atoms): 204 to 428 s each on 16 vCPUs (Intel Xeon)."]}